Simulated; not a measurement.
{"material": "I-42d AgGaSe₂(101) on Pbcm CaNb₂O₄(100)", "family": "junctions of semiconductors and insulators", "design": {"substrate": "CaNb2O4", "film": "AgGaSe2", "fit": 1}, "method": "One abrupt interface between two stoichiometric slabs in vacuum, at 0 K, with the film strained to the substrate. Indices are on the axes of each space group's standard setting. Each crystal was relaxed beforehand in r²SCAN+rVV10 in VASP. The learned potential PET-MAD ranked its faces and endings, and with D3 chose the arrangement, and but for magnetic metals and some other magnets set the film's thinning and inner displacements and each slab's far face, which DFT holds as they are. r²SCAN+rVV10 in our DFT code (PAW, 480 eV, dipole correction) relaxed up to 6 Å on each side of the interface, and the same atoms of each slab alone, for up to three pairs of endings. The values are those of the pair with the highest work of separation less the cost of its two cuts, which is the potential's less what the bare slabs gain in DFT. Band edges are those of the unstrained bulk crystals in HSE06, plus any spin–orbit shift from r²SCAN in VASP, lined up by the atoms' potentials in each slab's middle, and followed to the interface along any field there.", "check_against_measurements": {"summary": "The valence offsets were compared with published measurements on 103 pairs, whatever face was measured, and the conduction offsets on 40, many of them derived from measured gaps. They were 0.91 and 0.93 eV off (root mean square). Half of the valence offsets were within 0.38 eV, but 19 missed by over 1 eV, and the worst by 3.9 eV. Sorted afterwards, those with a face that is said to be made neutral by a partly filled plane, or with a warning of a field, did no better than predicting no change, and those with a gap of over 6 eV were about 1.2 eV off. The work and the dipole are unchecked. About a fifth of the library was added after this comparison: most of its magnets, ordered alloys and semimetals, every crystal of over 24 atoms, and those with Pr, Nd or a noble gas.", "properties": {"valence offset": {"bar": "missed, with a mean error in a change of 0.92 eV, against a bar of 0.35 and 1.76 for predicting no change", "least_change_taken_as_resolved": "0.95 eV"}, "conduction offset": {"bar": "missed, with a mean error in a change of 0.70 eV, against a bar of 0.35 and 1.42 for predicting no change", "least_change_taken_as_resolved": "0.95 eV"}}}, "known_limit": "Our DFT code often warns that a k-mesh, which is shifted off Γ, lacks the crystal's symmetry. For 107 bulk crystals with that warning, the HSE06 gaps were within 0.1 eV of VASP's. Its effect on the slabs is untested.", "warnings": ["Only those faces of CaNb₂O₄ that have small cells were tried, so it may have one of lower energy.", "Nothing tests how far the two crystals would react in time, or whether this interface could be grown. Other faces, endings or oxygen contents can give very different values."], "caution": "Some of these results are doubtful; see the notes after them.", "substrate": {"formula": "CaNb2O4", "space_group": "Pbcm", "lattice_lengths_A": [5.048, 11.88, 5.831], "face": "(100)", "cells_in_the_ending": 1, "outer_planes_before_relaxing": "Nb₂, O₄ at 0.8 Å, Ca₂Nb₂ at 2.4 Å (the cut goes through a plane of O₈, and leaves it partly filled, with O₄)", "on_the_relaxed_bare_face": "each element's outermost atom lies at a depth of 0.0 Å for Nb, 0.7 Å for O and 2.3 Å for Ca", "hse06_gap_eV": 2.09, "r2scan_rvv10_gap_without_spin_orbit_coupling_eV": 1.5, "spin_orbit_coupling_included": true, "bare_ionisation_energy_eV": 4.18, "bare_electron_affinity_eV": 2.08}, "film": {"formula": "AgGaSe2", "space_group": "I-42d", "lattice_lengths_A": [5.982, 5.982, 10.955], "face": "(101)", "cells_in_the_ending": 1, "outer_planes_before_relaxing": "Se, Ga at 0.5 Å, Se at 1.2 Å, Ga at 1.8 Å", "on_the_relaxed_bare_face": "each element's outermost atom lies at a depth of 0.0 Å for Se, 1.1 Å for Ga and 3.2 Å for Ag", "note": "The lattice lengths are the unstrained crystal's, and the bare levels the strained film's.", "hse06_gap_eV": 1.39, "r2scan_rvv10_gap_without_spin_orbit_coupling_eV": 0.83, "spin_orbit_coupling_included": true, "bare_ionisation_energy_eV": 5.9, "bare_electron_affinity_eV": 4.51}, "fit": "2 cells of AgGaSe₂(101) on 1 of CaNb₂O₄(100), with [010] along [001], in 69.3 Å² and 220 atoms; the film is strained by −2.5% and −4.8% in the plane and +3.9% along its normal", "values": {"valence_offset_eV": -0.96, "conduction_offset_eV": -1.67, "work_of_separation_J_per_m2": 1.05, "shortest_distance_across_A": 2.69, "interface_dipole_eV": 0.76, "alignment": "staggered (type II), with the lower conduction edge in AgGaSe₂ and the higher valence edge in CaNb₂O₄"}, "standard_errors": {"work_of_separation_J_per_m2": 0.01, "valence_offset_eV": 0.2, "conduction_offset_eV": 0.2, "interface_dipole_eV": 0.22, "shortest_distance_across_A": 0.01}, "definitions": {"valence_offset_eV": "The film's valence edge less the substrate's.", "conduction_offset_eV": "The film's conduction edge less the substrate's.", "work_of_separation_J_per_m2": "The energy to part the interface into two relaxed slabs, with the film still strained.", "shortest_distance_across_A": "The shortest distance between an atom of the substrate and one of the film.", "interface_dipole_eV": "How far joining raises the film's levels against the substrate's, from where a common vacuum level puts them.", "standard_errors": "Rough allowances for tied endings, a field in a slab, charge in r²SCAN's bands or a semimetal's gap on the k-mesh. They aren't statistical, and leave out the method's own error."}, "search": ["the learned potential PET-MAD, with D3's dispersion, relaxed 32 placings of 4 pairs of endings, and has a work of separation of 1.08 J/m² for this one", "CaNb₂O₄ ends, before relaxing and in one cell of its face, in Nb₂, O₄ at 0.8 Å, Ca₂Nb₂ at 2.4 Å (the cut goes through a plane of O₈, and leaves it partly filled, with O₄)", "AgGaSe₂ ends, before relaxing and in one cell of its face, in Se, Ga at 0.5 Å, Se at 1.2 Å, Ga at 1.8 Å"], "other_endings": ["in the same DFT with AgGaSe₂ ending in Ag, Se at 0.7 Å, Ag at 1.3 Å, Se at 2.1 Å, which ranks 0.01 J/m² behind: valence offset −0.95 eV, conduction offset −1.66 eV, dipole +0.59 eV and work of separation 1.03 J/m², with a bare ionisation energy of 5.72 eV for AgGaSe₂ and Se–O nearest across (its joined cell's furthest atom, of Ag, moved 1.18 Å; less sure, for a field in a slab and states deep in a bare slab's gap)", "in the same DFT with CaNb₂O₄ ending in Nb₂, O₄ at 0.8 Å, Ca₂ at 1.8 Å, Nb₂ at 2.5 Å (the cut goes through a plane of O₈, and leaves it partly filled, with O₄), which ranks 0.19 J/m² behind: valence offset −0.33 eV, conduction offset −1.04 eV, dipole +2.25 eV and work of separation 1.08 J/m², with a bare ionisation energy of 3.31 eV for CaNb₂O₄ and Se–Nb nearest across (its joined cell's furthest atom, of Se, moved 0.66 Å; less sure, for a field in a slab, next to no gap in the joined cell and states deep in a bare slab's gap)", "another pair of endings ties with the first, in this ranking or in the potential's alone, so its values could have come first"], "bonding": "shortest distance across 2.69 Å (Ga–Nb, the film's atom first); contacts within 1.17 times their covalent radii and 0.7 Å of both atoms' shortest: Ga–Nb 2.9 per nm² at 2.69–2.86 Å, Se–Nb 2.9 per nm² at 2.77–2.78 Å", "structure": {"cell_A": [[5.831, 0.0, 0.0], [0.0, 11.88, 0.0], [0.0, 0.0, 67.2]], "symbols": "Nb Nb O O O O Ca Ca Nb Nb O O O O O O O O Nb Nb Ca Ca Nb Nb O O O O O O O O Nb Nb Ca Ca Nb Nb O O O O O O O O Nb Nb Ca Ca Nb Nb O O O O O O O O Nb Nb Ca Ca Nb Nb O O O O O O O O Nb Nb Ca Ca Nb Nb O O O O O O O O Nb Nb Ca Ca Nb Nb O O O O O O O O Nb Nb Ca Ca Nb Nb O O O O O O O O Nb Nb Ca Ca Nb Nb O O O O O O O O Nb Nb Ca Ca O O O O Nb Nb Ag Se Ag Se Ga Se Ga Se Ag Se Ag Se Ga Se Ga Se Ag Se Ag Se Ga Se Ga Se Ag Se Ag Se Ga Se Ga Se Ag Se Ag Se Ga Se Ga Se Ag Se Ag Se Ga Se Ga Se Ag Se Ag Se Ga Se Ga Se Ag Se Ag Se Ga Se Ga Se Ag Se Ag Se Ga Se Ga Se Ag Se Ag Se Ga Se Ga Se", "substrate_atoms": 140, "positions_from_the_learned_potential_A": [[0.0, 8.91, 6.64], [2.92, 8.91, 6.64], [4.37, 7.62, 7.28], [1.46, 10.2, 7.29], [4.37, 10.25, 7.3], [1.46, 7.57, 7.31], [4.37, 0.11, 8.96], [1.46, 5.83, 8.95], [4.37, 8.88, 9.02], [1.46, 8.94, 9.02], [2.9, 1.63, 9.86], [0.01, 1.63, 9.86], [2.92, 4.32, 9.86], [5.82, 4.31, 9.86], [2.94, 10.24, 9.85], [5.81, 10.24, 9.85], [2.89, 7.58, 9.85], [0.02, 7.58, 9.84], [1.46, 3.02, 10.63], [4.37, 2.92, 10.63], [1.46, 11.85, 10.8], [4.37, 5.97, 10.79], [5.83, 8.91, 11.56], [2.91, 8.91, 11.56], [1.46, 1.71, 12.28], [4.37, 4.23, 12.28], [1.46, 4.27, 12.29], [4.38, 1.67, 12.29], [4.37, 7.6, 12.38], [1.46, 10.22, 12.38], [4.37, 10.18, 12.4], [1.46, 7.64, 12.39], [0.0, 2.97, 13.12], [2.92, 2.97, 13.12], [4.37, 0.04, 13.89], [1.46, 5.9, 13.89], [4.37, 8.87, 14.06], [1.46, 8.95, 14.06], [2.89, 1.64, 14.82], [0.03, 1.64, 14.82], [2.94, 4.3, 14.82], [5.8, 4.3, 14.82], [2.94, 10.24, 14.9], [5.8, 10.24, 14.9], [2.89, 7.58, 14.9], [0.03, 7.58, 14.9], [1.46, 3.01, 15.66], [4.37, 2.93, 15.66], [1.46, 11.84, 15.83], [4.37, 5.98, 15.83], [0.0, 8.91, 16.6], [2.92, 8.91, 16.6], [1.46, 1.7, 17.32], [4.37, 4.24, 17.32], [1.46, 4.28, 17.35], [4.37, 1.66, 17.35], [4.37, 7.6, 17.42], [1.46, 10.22, 17.42], [4.37, 10.18, 17.45], [1.46, 7.64, 17.45], [0.0, 2.97, 18.17], [2.92, 2.97, 18.17], [4.37, 0.04, 18.94], [1.46, 5.9, 18.94], [4.37, 8.87, 19.11], [1.46, 8.95, 19.11], [2.89, 1.64, 19.87], [0.03, 1.64, 19.87], [2.94, 4.3, 19.87], [5.8, 4.3, 19.87], [2.94, 10.24, 19.95], [5.8, 10.24, 19.95], [2.89, 7.58, 19.95], [0.03, 7.58, 19.95], [1.46, 3.01, 20.71], [4.37, 2.93, 20.71], [1.46, 11.84, 20.88], [4.37, 5.98, 20.88], [0.0, 8.91, 21.65], [2.92, 8.91, 21.65], [1.46, 1.7, 22.37], [4.37, 4.24, 22.37], [1.46, 4.28, 22.4], [4.37, 1.66, 22.4], [4.37, 7.6, 22.47], [1.46, 10.22, 22.47], [4.37, 10.18, 22.5], [1.46, 7.64, 22.5], [0.0, 2.97, 23.22], [2.92, 2.97, 23.22], [4.37, 0.04, 23.99], [1.46, 5.9, 23.99], [4.37, 8.87, 24.15], [1.46, 8.95, 24.15], [2.89, 1.64, 24.92], [0.03, 1.64, 24.92], [2.94, 4.3, 24.92], [5.8, 4.3, 24.92], [2.94, 10.24, 25.0], [5.8, 10.24, 25.0], [2.89, 7.58, 25.0], [0.03, 7.58, 25.0], [1.46, 3.01, 25.76], [4.37, 2.93, 25.76], [1.46, 11.84, 25.92], [4.37, 5.98, 25.92], [0.0, 8.91, 26.7], [2.92, 8.91, 26.7], [1.45, 1.71, 27.41], [4.37, 4.25, 27.41], [1.45, 4.29, 27.42], [4.37, 1.67, 27.43], [4.38, 7.61, 27.52], [1.46, 10.2, 27.53], [4.37, 10.16, 27.55], [1.46, 7.65, 27.54], [5.83, 2.98, 28.24], [2.91, 2.98, 28.24], [4.38, 0.03, 29.03], [1.46, 5.91, 29.05], [4.38, 8.84, 29.21], [1.46, 8.94, 29.2], [2.88, 1.64, 29.91], [0.02, 1.65, 29.91], [2.94, 4.31, 29.96], [5.8, 4.31, 29.97], [2.94, 10.23, 29.96], [5.82, 10.23, 29.96], [2.92, 7.56, 29.98], [0.01, 7.56, 29.98], [1.46, 3.0, 30.75], [4.36, 2.92, 30.77], [1.47, 11.73, 30.92], [4.4, 6.07, 31.09], [1.39, 1.63, 32.33], [4.36, 4.15, 32.48], [1.42, 4.12, 32.5], [4.38, 1.63, 32.35], [5.81, 2.86, 33.18], [2.89, 2.8, 33.25], [0.71, 6.24, 59.98], [1.75, 10.7, 60.56], [3.62, 9.43, 59.32], [2.54, 7.14, 58.59], [3.96, 5.19, 58.33], [5.47, 9.34, 57.52], [0.97, 7.47, 56.8], [5.34, 5.64, 56.38], [4.02, 9.71, 55.39], [2.22, 7.9, 54.79], [4.0, 6.08, 54.19], [5.35, 10.16, 53.22], [0.99, 8.35, 52.77], [5.46, 6.53, 52.07], [3.9, 10.65, 51.36], [2.43, 8.84, 50.91], [4.02, 6.98, 49.94], [2.22, 5.17, 49.34], [1.09, 9.29, 48.74], [5.35, 7.43, 47.76], [0.99, 5.62, 47.31], [2.54, 9.74, 46.61], [3.9, 7.92, 45.9], [2.43, 6.11, 45.45], [1.1, 10.19, 44.49], [5.14, 8.38, 43.88], [1.09, 6.56, 43.28], [2.43, 10.64, 42.31], [3.91, 8.83, 41.86], [2.54, 7.01, 41.16], [3.9, 5.19, 40.45], [5.34, 9.32, 40.0], [1.11, 7.42, 38.98], [5.03, 5.7, 38.34], [4.4, 9.68, 37.6], [2.52, 7.9, 36.82], [3.82, 5.96, 36.22], [5.46, 10.38, 35.33], [0.59, 8.26, 35.56], [5.38, 6.48, 34.45], [3.62, 0.3, 59.98], [4.67, 4.76, 60.56], [0.71, 3.49, 59.32], [5.46, 1.2, 58.59], [1.05, 11.13, 58.33], [2.56, 3.4, 57.52], [3.88, 1.53, 56.8], [2.42, 11.58, 56.38], [1.1, 3.77, 55.39], [5.14, 1.96, 54.79], [1.09, 0.14, 54.19], [2.43, 4.22, 53.22], [3.91, 2.41, 52.77], [2.54, 0.59, 52.07], [0.99, 4.71, 51.36], [5.34, 2.9, 50.91], [1.1, 1.04, 49.94], [5.14, 11.11, 49.34], [4.0, 3.35, 48.74], [2.43, 1.49, 47.76], [3.91, 11.56, 47.31], [5.46, 3.8, 46.61], [0.99, 1.98, 45.9], [5.34, 0.17, 45.45], [4.02, 4.25, 44.49], [2.22, 2.44, 43.88], [4.0, 0.62, 43.28], [5.35, 4.7, 42.31], [0.99, 2.89, 41.86], [5.46, 1.07, 41.16], [0.99, 11.13, 40.45], [2.43, 3.38, 40.0], [3.65, 1.24, 39.25], [2.26, 11.17, 38.41], [1.07, 3.99, 37.86], [5.47, 1.81, 37.45], [1.04, 0.12, 36.52], [2.48, 4.08, 35.65], [4.34, 2.35, 35.46], [2.68, 0.6, 34.86]], "relaxed_positions_A": [[0.0, 8.91, 6.64], [2.92, 8.91, 6.64], [4.37, 7.62, 7.28], [1.46, 10.2, 7.29], [4.37, 10.25, 7.3], [1.46, 7.57, 7.31], [4.37, 0.11, 8.96], [1.46, 5.83, 8.95], [4.37, 8.88, 9.02], [1.46, 8.94, 9.02], [2.9, 1.63, 9.86], [0.01, 1.63, 9.86], [2.92, 4.32, 9.86], [5.82, 4.31, 9.86], [2.94, 10.24, 9.85], [5.81, 10.24, 9.85], [2.89, 7.58, 9.85], [0.02, 7.58, 9.84], [1.46, 3.02, 10.63], [4.37, 2.92, 10.63], [1.46, 11.85, 10.8], [4.37, 5.97, 10.79], [5.83, 8.91, 11.56], [2.91, 8.91, 11.56], [1.46, 1.71, 12.28], [4.37, 4.23, 12.28], [1.46, 4.27, 12.29], [4.38, 1.67, 12.29], [4.37, 7.6, 12.38], [1.46, 10.22, 12.38], [4.37, 10.18, 12.4], [1.46, 7.64, 12.39], [0.0, 2.97, 13.12], [2.92, 2.97, 13.12], [4.37, 0.04, 13.89], [1.46, 5.9, 13.89], [4.37, 8.87, 14.06], [1.46, 8.95, 14.06], [2.89, 1.64, 14.82], [0.03, 1.64, 14.82], [2.94, 4.3, 14.82], [5.8, 4.3, 14.82], [2.94, 10.24, 14.9], [5.8, 10.24, 14.9], [2.89, 7.58, 14.9], [0.03, 7.58, 14.9], [1.46, 3.01, 15.66], [4.37, 2.93, 15.66], [1.46, 11.84, 15.83], [4.37, 5.98, 15.83], [0.0, 8.91, 16.6], [2.92, 8.91, 16.6], [1.46, 1.7, 17.32], [4.37, 4.24, 17.32], [1.46, 4.28, 17.35], [4.37, 1.66, 17.35], [4.37, 7.6, 17.42], [1.46, 10.22, 17.42], [4.37, 10.18, 17.45], [1.46, 7.64, 17.45], [0.0, 2.97, 18.17], [2.92, 2.97, 18.17], [4.37, 0.04, 18.94], [1.46, 5.9, 18.94], [4.37, 8.87, 19.11], [1.46, 8.95, 19.11], [2.89, 1.64, 19.87], [0.03, 1.64, 19.87], [2.94, 4.3, 19.87], [5.8, 4.3, 19.87], [2.94, 10.24, 19.95], [5.8, 10.24, 19.95], [2.89, 7.58, 19.95], [0.03, 7.58, 19.95], [1.46, 3.01, 20.71], [4.37, 2.93, 20.71], [1.46, 11.84, 20.88], [4.37, 5.98, 20.88], [0.0, 8.91, 21.65], [2.92, 8.91, 21.65], [1.46, 1.7, 22.37], [4.37, 4.24, 22.37], [1.46, 4.28, 22.4], [4.37, 1.66, 22.4], [4.37, 7.6, 22.47], [1.46, 10.22, 22.47], [4.37, 10.18, 22.5], [1.46, 7.64, 22.5], [0.0, 2.97, 23.22], [2.92, 2.97, 23.22], [4.37, 0.04, 23.99], [1.46, 5.9, 23.99], [4.37, 8.87, 24.15], [1.46, 8.95, 24.15], [2.89, 1.64, 24.92], [0.03, 1.64, 24.92], [2.94, 4.3, 24.92], [5.8, 4.3, 24.92], [2.94, 10.24, 25.0], [5.8, 10.24, 25.0], [2.89, 7.58, 25.0], [0.03, 7.58, 25.0], [1.46, 3.01, 25.76], [4.37, 2.93, 25.76], [1.46, 11.84, 25.92], [4.37, 5.98, 25.92], [0.0, 8.91, 26.7], [2.92, 8.91, 26.7], [1.46, 1.7, 27.4], [4.37, 4.24, 27.4], [1.46, 4.29, 27.43], [4.37, 1.66, 27.43], [4.37, 7.62, 27.52], [1.46, 10.19, 27.53], [4.37, 10.14, 27.57], [1.46, 7.66, 27.56], [5.83, 2.98, 28.25], [2.92, 2.98, 28.24], [4.37, 0.02, 29.04], [1.46, 5.9, 29.05], [4.38, 8.85, 29.23], [1.46, 8.93, 29.23], [2.88, 1.63, 29.92], [0.03, 1.63, 29.91], [2.95, 4.3, 29.96], [5.79, 4.31, 29.96], [2.92, 10.23, 29.96], [5.83, 10.23, 29.96], [2.92, 7.56, 29.98], [0.01, 7.56, 29.98], [1.45, 2.99, 30.74], [4.37, 2.91, 30.8], [1.46, 11.75, 30.87], [4.39, 6.04, 31.03], [1.4, 1.64, 32.3], [4.37, 4.18, 32.47], [1.43, 4.15, 32.47], [4.39, 1.62, 32.39], [5.87, 2.87, 33.2], [2.85, 2.83, 33.24], [0.71, 6.24, 60.03], [1.75, 10.69, 60.61], [3.62, 9.42, 59.37], [2.54, 7.13, 58.64], [3.96, 5.18, 58.38], [5.47, 9.33, 57.57], [0.97, 7.46, 56.85], [5.34, 5.63, 56.43], [4.02, 9.7, 55.44], [2.22, 7.89, 54.84], [4.0, 6.07, 54.24], [5.35, 10.15, 53.27], [0.99, 8.34, 52.82], [5.46, 6.52, 52.12], [3.9, 10.64, 51.41], [2.43, 8.83, 50.96], [4.02, 6.97, 49.99], [2.22, 5.16, 49.39], [1.09, 9.28, 48.79], [5.35, 7.42, 47.81], [0.99, 5.61, 47.36], [2.54, 9.73, 46.66], [3.9, 7.91, 45.95], [2.43, 6.1, 45.5], [1.1, 10.18, 44.54], [5.14, 8.37, 43.93], [1.09, 6.56, 43.33], [2.43, 10.63, 42.36], [3.91, 8.82, 41.91], [2.54, 7.0, 41.21], [3.9, 5.18, 40.5], [5.34, 9.31, 40.05], [1.12, 7.4, 39.02], [5.0, 5.72, 38.4], [4.4, 9.73, 37.67], [2.51, 7.93, 36.87], [3.78, 5.95, 36.26], [5.45, 10.35, 35.39], [0.59, 8.24, 35.58], [5.36, 6.46, 34.49], [3.62, 0.3, 60.03], [4.67, 4.75, 60.61], [0.71, 3.48, 59.37], [5.46, 1.19, 58.64], [1.05, 11.12, 58.38], [2.56, 3.39, 57.57], [3.88, 1.52, 56.85], [2.42, 11.57, 56.43], [1.1, 3.76, 55.44], [5.14, 1.95, 54.84], [1.09, 0.13, 54.24], [2.43, 4.21, 53.27], [3.91, 2.4, 52.82], [2.54, 0.58, 52.12], [0.99, 4.7, 51.41], [5.34, 2.89, 50.96], [1.1, 1.03, 49.99], [5.14, 11.1, 49.39], [4.0, 3.34, 48.79], [2.43, 1.48, 47.81], [3.91, 11.55, 47.36], [5.46, 3.79, 46.66], [0.99, 1.97, 45.95], [5.34, 0.16, 45.5], [4.02, 4.24, 44.54], [2.22, 2.43, 43.93], [4.0, 0.62, 43.33], [5.35, 4.69, 42.36], [0.99, 2.88, 41.91], [5.46, 1.06, 41.21], [0.99, 11.12, 40.5], [2.43, 3.37, 40.05], [3.7, 1.25, 39.24], [2.23, 11.2, 38.46], [1.08, 4.03, 37.93], [5.48, 1.86, 37.42], [1.05, 0.14, 36.51], [2.39, 4.11, 35.65], [4.24, 2.41, 35.5], [2.68, 0.57, 34.85]], "largest_force_eV_per_A": 0.042}, "notes_on_the_results": {"warnings": ["The slab of CaNb₂O₄ carries a field, by which its levels are put 0.21 eV higher at the interface than in its middle. The values are less sure for that.", "Alone, the slab of CaNb₂O₄ has states deep in its gap, as a face that isn't fully reconstructed does. Its bare levels, the dipole and the work may therefore be far from a real surface's, and so may the line-up where the crystals hardly bond.", "In r²SCAN's narrower gaps the two crystals' bands overlap, so charge that passes between them may make the offsets too small."]}, "run_times": ["structure search with the learned potential PET-MAD and D3 (220 atoms): 570 s on 16 vCPUs (AMD EPYC).", "r²SCAN+rVV10 potentials and edges of a bulk crystal in our DFT code, 2 runs (8 to 28 atoms): 7 to 12 s each on 16 vCPUs (Intel Xeon).", "HSE06 band edges of a bulk crystal in our DFT code (28 atoms): 9 s on 60 vCPUs (AMD EPYC).", "HSE06 band edges of a bulk crystal in our DFT code (8 atoms): 15 s on 16 vCPUs (AMD EPYC).", "r²SCAN+rVV10 relaxation of a slab in our DFT code, 7 runs (80 to 220 atoms): 162 to 2,687 s each on 16 vCPUs (AMD EPYC, Intel Xeon).", "r²SCAN+rVV10 single point of a slab in our DFT code, 7 runs (80 to 220 atoms): 99 to 838 s each on 16 vCPUs (AMD EPYC, Intel Xeon)."]}